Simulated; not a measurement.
{"material": "Cmce Ba₅Sb₄(001) on P6₃/mmc BaAgP(10-10)", "family": "junctions of semiconductors and insulators", "design": {"substrate": "BaAgP", "film": "Ba5Sb4", "fit": 1}, "method": "One abrupt interface between two stoichiometric slabs in vacuum, at 0 K, with the film strained to the substrate. Indices are on the axes of each space group's standard setting. Each crystal was relaxed beforehand in r²SCAN+rVV10 in VASP. The learned potential PET-MAD ranked its faces and endings, and with D3 chose the arrangement, and but for magnetic metals and some other magnets set the film's thinning and inner displacements and each slab's far face, which DFT holds as they are. r²SCAN+rVV10 in our DFT code (PAW, 480 eV, dipole correction) relaxed up to 6 Å on each side of the interface, and the same atoms of each slab alone, for up to three pairs of endings. The values are those of the pair with the highest work of separation less the cost of its two cuts, which is the potential's less what the bare slabs gain in DFT. Band edges are those of the unstrained bulk crystals in HSE06, plus any spin–orbit shift from r²SCAN in VASP, lined up by the atoms' potentials in each slab's middle, and followed to the interface along any field there.", "check_against_measurements": {"summary": "The valence offsets were compared with published measurements on 103 pairs, whatever face was measured, and the conduction offsets on 40, many of them derived from measured gaps. They were 0.91 and 0.93 eV off (root mean square). Half of the valence offsets were within 0.38 eV, but 19 missed by over 1 eV, and the worst by 3.9 eV. Sorted afterwards, those with a face that is said to be made neutral by a partly filled plane, or with a warning of a field, did no better than predicting no change, and those with a gap of over 6 eV were about 1.2 eV off. The work and the dipole are unchecked. About a fifth of the library was added after this comparison: most of its magnets, ordered alloys and semimetals, every crystal of over 24 atoms, and those with Pr, Nd or a noble gas.", "properties": {"valence offset": {"bar": "missed, with a mean error in a change of 0.92 eV, against a bar of 0.35 and 1.76 for predicting no change", "least_change_taken_as_resolved": "0.95 eV"}, "conduction offset": {"bar": "missed, with a mean error in a change of 0.70 eV, against a bar of 0.35 and 1.42 for predicting no change", "least_change_taken_as_resolved": "0.95 eV"}}}, "known_limit": "Our DFT code often warns that a k-mesh, which is shifted off Γ, lacks the crystal's symmetry. For 107 bulk crystals with that warning, the HSE06 gaps were within 0.1 eV of VASP's. Its effect on the slabs is untested.", "warnings": ["Nothing tests how far the two crystals would react in time, or whether this interface could be grown. Other faces, endings or oxygen contents can give very different values."], "caution": "Some of these results are doubtful; see the notes after them.", "substrate": {"formula": "BaAgP", "space_group": "P6_3/mmc", "lattice_lengths_A": [4.484, 4.484, 8.865], "face": "(10-10)", "cells_in_the_ending": 1, "outer_planes_before_relaxing": "Ag, P at 1.3 Å, Ba₂ at 2.6 Å", "on_the_relaxed_bare_face": "each element's outermost atom lies at a depth of 0.0 Å for Ag, 0.9 Å for P and 2.2 Å for Ba", "hse06_gap_eV": 0.73, "r2scan_rvv10_gap_without_spin_orbit_coupling_eV": 0.39, "spin_orbit_coupling_included": true, "bare_ionisation_energy_eV": 3.65, "bare_electron_affinity_eV": 2.92}, "film": {"formula": "Ba5Sb4", "space_group": "Cmce", "lattice_lengths_A": [17.812, 9.064, 9.107], "face": "(001)", "cells_in_the_ending": 1, "outer_planes_before_relaxing": "Ba₂, Sb at 0.5 Å, BaSb₂ at 1.5 Å, Sb at 2.5 Å", "on_the_relaxed_bare_face": "each element's outermost atom lies at a depth of 0.0 Å for Ba and 0.5 Å for Sb", "note": "The lattice lengths are the unstrained crystal's, and the bare levels the strained film's.", "hse06_gap_eV": 0.71, "r2scan_rvv10_gap_without_spin_orbit_coupling_eV": 0.46, "spin_orbit_coupling_included": true, "bare_ionisation_energy_eV": 2.4, "bare_electron_affinity_eV": 1.69}, "fit": "1 cell of Ba₅Sb₄(001) on 2 of BaAgP(10-10), with [010] along [1-210], in 79.5 Å² and 117 atoms; the film is strained by −0.5% and −1.1% in the plane and +0.6% along its normal", "values": {"valence_offset_eV": -0.41, "conduction_offset_eV": -0.43, "work_of_separation_J_per_m2": 0.83, "shortest_distance_across_A": 2.75, "interface_dipole_eV": -1.66, "alignment": "staggered (type II), with the lower conduction edge in Ba₅Sb₄ and the higher valence edge in BaAgP"}, "standard_errors": {"valence_offset_eV": 0.2, "conduction_offset_eV": 0.2, "interface_dipole_eV": 0.2}, "definitions": {"valence_offset_eV": "The film's valence edge less the substrate's.", "conduction_offset_eV": "The film's conduction edge less the substrate's.", "work_of_separation_J_per_m2": "The energy to part the interface into two relaxed slabs, with the film still strained.", "shortest_distance_across_A": "The shortest distance between an atom of the substrate and one of the film.", "interface_dipole_eV": "How far joining raises the film's levels against the substrate's, from where a common vacuum level puts them.", "standard_errors": "Rough allowances for tied endings, a field in a slab, charge in r²SCAN's bands or a semimetal's gap on the k-mesh. They aren't statistical, and leave out the method's own error."}, "search": ["the learned potential PET-MAD, with D3's dispersion, relaxed 32 placings, and has a work of separation of 0.87 J/m² for this one", "BaAgP ends, before relaxing and in one cell of its face, in Ag, P at 1.3 Å, Ba₂ at 2.6 Å", "Ba₅Sb₄ ends, before relaxing and in one cell of its face, in Ba₂, Sb at 0.5 Å, BaSb₂ at 1.5 Å, Sb at 2.5 Å"], "other_endings": [], "bonding": "shortest distance across 2.75 Å (Sb–Ag, the film's atom first); contacts within 1.17 times their covalent radii and 0.7 Å of both atoms' shortest: Sb–Ag 2.5 per nm² at 2.75–2.79 Å, Ba–P 2.5 per nm² at 2.99–3.34 Å, Ba–Ag 2.5 per nm² at 3.37–3.41 Å", "structure": {"cell_A": [[-8.967, 0.0, 0.0], [-4.484, -8.865, 0.0], [0.0, 0.0, 60.48]], "symbols": "Ag P Ba Ba Ag P Ag P Ba Ba Ag P Ag P Ba Ba Ag P Ag P Ba Ba Ag P Ag P Ba Ba Ag P Ag P Ba Ba P Ag Ag P Ba Ba Ag P Ag P Ba Ba Ag P Ag P Ba Ba Ag P Ag P Ba Ba Ag P Ag P Ba Ba Ag P Ag P Ba Ba P Ag Ba Ba Sb Ba Sb Sb Sb Ba Ba Ba Ba Sb Ba Sb Sb Sb Ba Ba Ba Ba Sb Ba Sb Sb Sb Ba Ba Ba Ba Sb Ba Sb Sb Sb Ba Ba Ba Ba Sb Ba Sb Sb Sb Ba Ba", "substrate_atoms": 72, "positions_from_the_learned_potential_A": [[-6.72, -2.22, 7.05], [-8.97, -2.22, 8.02], [-6.72, -8.83, 9.33], [-6.73, -4.46, 9.34], [-4.49, -2.22, 10.59], [-4.48, -6.64, 10.56], [-6.72, -6.65, 11.91], [-6.73, -2.21, 11.86], [-4.48, 0.0, 13.19], [-8.97, -4.43, 13.19], [-6.73, -2.22, 14.48], [-6.73, -6.65, 14.48], [-8.97, -6.65, 15.78], [-8.97, -2.22, 15.78], [-2.24, 0.0, 17.07], [-6.73, -4.43, 17.07], [-4.48, -2.22, 18.37], [-4.48, -6.65, 18.37], [-6.73, -6.65, 19.66], [-6.73, -2.22, 19.66], [-4.48, 0.0, 20.96], [-8.97, -4.43, 20.96], [-6.73, -2.22, 22.25], [-6.73, -6.65, 22.25], [-8.97, -6.65, 23.54], [-8.97, -2.22, 23.54], [-2.24, 0.0, 24.84], [-6.73, -4.43, 24.84], [-4.5, -2.25, 26.16], [-4.49, -6.62, 26.12], [-6.7, -6.64, 27.39], [-6.73, -2.22, 27.51], [-4.46, -0.01, 28.66], [-9.07, -4.43, 28.59], [-6.79, -6.36, 29.92], [-9.1, -6.71, 31.14], [-2.24, -2.22, 7.05], [-4.48, -2.22, 8.02], [-11.2, -8.83, 9.33], [-11.21, -4.46, 9.34], [-8.97, -2.22, 10.59], [-8.97, -6.64, 10.56], [-11.2, -6.65, 11.91], [-2.24, -2.21, 11.86], [-8.97, 0.0, 13.19], [-4.48, -4.43, 13.19], [-2.24, -2.22, 14.48], [-11.21, -6.65, 14.48], [-4.48, -6.65, 15.78], [-4.48, -2.22, 15.78], [-6.73, 0.0, 17.07], [-11.21, -4.43, 17.07], [-8.97, -2.22, 18.37], [-8.97, -6.65, 18.37], [-11.21, -6.65, 19.66], [-2.24, -2.22, 19.66], [-8.97, 0.0, 20.96], [-4.48, -4.43, 20.96], [-2.24, -2.22, 22.25], [-11.21, -6.65, 22.25], [-4.48, -6.65, 23.54], [-4.48, -2.22, 23.54], [-6.73, 0.0, 24.84], [-11.21, -4.43, 24.84], [-8.95, -2.16, 26.16], [-8.95, -6.65, 26.1], [-11.23, -6.71, 27.29], [-2.25, -2.18, 27.46], [-0.07, -0.02, 28.96], [-4.41, -4.47, 28.88], [-11.19, -6.72, 29.76], [-6.62, -7.85, 31.92], [-10.15, -3.92, 53.43], [-5.66, -7.32, 53.42], [-7.93, -1.19, 53.02], [-4.49, -1.19, 52.16], [-8.67, -6.6, 52.13], [-4.19, -4.63, 52.14], [-0.98, -1.19, 50.97], [-11.71, -7.47, 50.54], [-7.23, -3.78, 50.53], [-7.32, -7.5, 49.03], [-2.83, -3.74, 49.03], [-5.38, -1.19, 48.58], [-8.86, -1.19, 47.54], [-8.86, -4.72, 47.54], [-4.38, -6.53, 47.54], [-3.38, -1.19, 46.49], [-5.91, -3.78, 46.01], [-10.39, -7.46, 46.01], [-10.39, -3.78, 44.48], [-5.91, -7.47, 44.48], [-7.86, -1.2, 44.0], [-4.38, -1.19, 42.96], [-8.86, -6.52, 42.95], [-4.38, -4.72, 42.96], [-0.89, -1.19, 41.91], [-11.81, -7.47, 41.43], [-7.33, -3.78, 41.42], [-7.33, -7.47, 39.9], [-2.85, -3.78, 39.9], [-5.38, -1.19, 39.42], [-8.86, -1.19, 38.37], [-8.86, -4.72, 38.37], [-4.38, -6.53, 38.38], [-3.38, -1.19, 37.33], [-5.93, -3.74, 36.88], [-10.41, -7.49, 36.91], [-10.42, -3.73, 35.33], [-5.91, -7.5, 35.44], [-7.88, -1.19, 34.81], [-4.34, -1.18, 33.76], [-8.89, -6.6, 33.9], [-4.49, -4.56, 33.86], [-0.84, -1.33, 32.57], [-12.1, -7.27, 32.58], [-7.33, -4.03, 32.32]], "relaxed_positions_A": [[-6.72, -2.22, 7.05], [-8.97, -2.22, 8.02], [-6.72, -8.83, 9.33], [-6.73, -4.46, 9.34], [-4.49, -2.22, 10.59], [-4.48, -6.64, 10.56], [-6.72, -6.65, 11.91], [-6.73, -2.21, 11.86], [-4.48, 0.0, 13.19], [-8.97, -4.43, 13.19], [-6.73, -2.22, 14.48], [-6.73, -6.65, 14.48], [-8.97, -6.65, 15.78], [-8.97, -2.22, 15.78], [-2.24, 0.0, 17.07], [-6.73, -4.43, 17.07], [-4.48, -2.22, 18.37], [-4.48, -6.65, 18.37], [-6.73, -6.65, 19.66], [-6.73, -2.22, 19.66], [-4.48, 0.0, 20.96], [-8.97, -4.43, 20.96], [-6.73, -2.22, 22.25], [-6.73, -6.65, 22.25], [-8.97, -6.65, 23.54], [-8.97, -2.22, 23.54], [-2.24, 0.0, 24.84], [-6.73, -4.43, 24.84], [-4.5, -2.26, 26.16], [-4.49, -6.65, 26.14], [-6.69, -6.64, 27.41], [-6.73, -2.24, 27.51], [-4.47, -0.02, 28.63], [-9.06, -4.44, 28.59], [-6.8, -6.36, 29.95], [-9.08, -6.75, 31.16], [-2.24, -2.22, 7.05], [-4.48, -2.22, 8.02], [-11.2, -8.83, 9.33], [-11.21, -4.46, 9.34], [-8.97, -2.22, 10.59], [-8.97, -6.64, 10.56], [-11.2, -6.65, 11.91], [-2.24, -2.21, 11.86], [-8.97, 0.0, 13.19], [-4.48, -4.43, 13.19], [-2.24, -2.22, 14.48], [-11.21, -6.65, 14.48], [-4.48, -6.65, 15.78], [-4.48, -2.22, 15.78], [-6.73, 0.0, 17.07], [-11.21, -4.43, 17.07], [-8.97, -2.22, 18.37], [-8.97, -6.65, 18.37], [-11.21, -6.65, 19.66], [-2.24, -2.22, 19.66], [-8.97, 0.0, 20.96], [-4.48, -4.43, 20.96], [-2.24, -2.22, 22.25], [-11.21, -6.65, 22.25], [-4.48, -6.65, 23.54], [-4.48, -2.22, 23.54], [-6.73, 0.0, 24.84], [-11.21, -4.43, 24.84], [-8.96, -2.17, 26.16], [-8.94, -6.66, 26.11], [-11.23, -6.71, 27.3], [-2.25, -2.21, 27.45], [-0.04, -0.03, 28.92], [-4.4, -4.51, 28.86], [-11.17, -6.76, 29.79], [-6.53, -7.83, 31.9], [-10.17, -3.86, 53.47], [-5.68, -7.26, 53.46], [-7.95, -1.13, 53.06], [-4.51, -1.13, 52.2], [-8.69, -6.55, 52.17], [-4.21, -4.57, 52.18], [-1.0, -1.13, 51.01], [-11.73, -7.41, 50.58], [-7.25, -3.72, 50.57], [-7.34, -7.44, 49.07], [-2.85, -3.68, 49.07], [-5.4, -1.13, 48.62], [-8.88, -1.13, 47.58], [-8.88, -4.66, 47.58], [-4.4, -6.47, 47.58], [-3.4, -1.13, 46.53], [-5.93, -3.72, 46.05], [-10.41, -7.41, 46.05], [-10.41, -3.72, 44.52], [-5.93, -7.41, 44.52], [-7.88, -1.14, 44.04], [-4.4, -1.13, 43.0], [-8.88, -6.47, 42.99], [-4.4, -4.67, 43.0], [-0.91, -1.13, 41.95], [-11.83, -7.41, 41.47], [-7.35, -3.72, 41.46], [-7.35, -7.41, 39.94], [-2.87, -3.72, 39.94], [-5.4, -1.13, 39.46], [-8.88, -1.13, 38.41], [-8.88, -4.66, 38.41], [-4.4, -6.47, 38.42], [-3.4, -1.13, 37.37], [-5.94, -3.66, 36.91], [-10.41, -7.45, 36.94], [-10.44, -3.68, 35.36], [-5.92, -7.44, 35.45], [-7.88, -1.13, 34.89], [-4.37, -1.11, 33.67], [-8.92, -6.55, 33.93], [-4.52, -4.47, 33.91], [-0.82, -1.31, 32.69], [-12.11, -7.17, 32.59], [-7.35, -4.04, 32.29]], "largest_force_eV_per_A": 0.022}, "notes_on_the_results": {"warnings": ["In r²SCAN's narrower gaps the two crystals' bands overlap, so charge that passes between them may make the offsets too small.", "The joined cell has rearranged, moving an atom of Ag in BaAgP by 2.4 Å, and another search could end elsewhere.", "The crystals have begun to react or mix, and the values include that. These atoms have lost at least half of their shortest bonds to their own crystal, and are bonded to the other: 1 Ag of BaAgP (from P to Sb)."]}, "run_times": ["structure search with the learned potential PET-MAD and D3 (117 atoms): 156 s on 16 vCPUs (Intel Xeon).", "r²SCAN+rVV10 potentials and edges of a bulk crystal in our DFT code, 2 runs (6 to 18 atoms): 8 to 13 s each on 16 vCPUs (AMD EPYC).", "HSE06 band edges of a bulk crystal in our DFT code, 2 runs (6 to 18 atoms): 8 to 25 s each on 16 vCPUs (AMD EPYC).", "r²SCAN+rVV10 relaxation of a slab in our DFT code, 3 runs (45 to 117 atoms): 30 to 210 s each on 16 vCPUs (AMD EPYC, Intel Xeon).", "r²SCAN+rVV10 single point of a slab in our DFT code, 3 runs (45 to 117 atoms): 108 to 865 s each on 16 vCPUs (Intel Xeon)."]}